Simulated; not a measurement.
{"material": "Pnma PdSi(011) on P2₁/c SrNb₂O₆(101)", "family": "metals on semiconductors and insulators", "design": {"substrate": "SrNb2O6", "film": "PdSi", "fit": 1}, "method": "One abrupt interface between two stoichiometric slabs in vacuum, at 0 K, with the film strained to the substrate. Indices are on the axes of each space group's standard setting. Each crystal was relaxed beforehand in r²SCAN+rVV10 in VASP. The learned potential PET-MAD ranked its faces and endings, and with D3 chose the arrangement, and but for magnetic metals and some other magnets set the film's thinning and inner displacements and each slab's far face, which DFT holds as they are. r²SCAN+rVV10 in our DFT code (PAW, 480 eV, dipole correction) relaxed up to 6 Å on each side of the interface, and the same atoms of each slab alone, for up to three pairs of endings. The values are those of the pair with the highest work of separation less the cost of its two cuts, which is the potential's less what the bare slabs gain in DFT. Band edges are those of the unstrained bulk crystals in HSE06, plus any spin–orbit shift from r²SCAN in VASP, lined up by the atoms' potentials in each slab's middle, and followed to the interface along any field there.", "check_against_measurements": {"summary": "The barriers were compared with published measurements on 249 pairs, whatever face was measured and with a pair's two barriers related by its measured gap, and were 0.45 eV off for electrons and 0.53 for holes (root mean square), with the largest misses on wide gaps. Their differences between two substrates under one metal beat predicting none, though for electrons only narrowly without the gaps of over 5 eV, but those between two metals on one substrate didn't: they were 0.44 eV off against 0.38, though 70% of those measured at 0.2 eV or more had the right sign. The works were compared with those of 62 pairs, mostly from liquid drops on ceramics or glass and then raised by 28% (the median by which the solid metals' calculated surface energies exceed their liquids' measured surface tensions), and were 0.76 J/m² too high on average, most of all on nitrides, SiC and diamond, and their differences were worse than predicting none (1.04 against 0.54 J/m²). The dipole is unchecked. Where two metals' barriers were calculated to differ by 0.65 eV or more, the measured difference was typically a third of that, so a ranking of metals is the calculation's, and may not hold in real contacts. The 25 electron barriers that were calculated at 0.6 eV or less, with 1.5 eV or more for holes, were 0.5 eV too low on average. About a fifth of the library was added after this comparison: most of its magnets, ordered alloys and semimetals, every crystal of over 24 atoms, and those with Pr, Nd or a noble gas. Eleven electron barriers with those metals, seven of them Cr's, were then 0.77 eV off, or 0.43 without Cr on BN, which was 2.2 eV too low. Three more were stopped unfinished.", "properties": {"electron barrier": {"bar": "missed, with an error in a change of substrate of 0.63 eV, against a bar of 0.40 and 1.31 for predicting no change", "least_change_taken_as_resolved": "0.65 eV"}, "hole barrier": {"bar": "missed, with an error in a change of substrate of 0.80 eV, against a bar of 0.40 and 1.71 for predicting no change", "least_change_taken_as_resolved": "0.8 eV"}}, "failed": {"a barrier's change between two metals on one substrate": "an error of 0.44 eV, against a bar of 0.40 and 0.38 for predicting no change", "work of separation": "an error in a change of 1.04 J/m², against a bar of 0.45 and 0.54 for predicting no change"}}, "known_limit": "Against measurements of liquid metals on crystals with a gap, this method's works of separation did worse than predicting no change. They are those of ideal, clean faces, and can be many times the measured ones, above all on diamond, SiC and nitrides.", "warnings": ["Only those faces of SrNb₂O₆ that have small cells were tried, so it may have one of lower energy.", "Nothing tests how far the two crystals would react in time, or whether this interface could be grown. Other faces, endings or oxygen contents can give very different values."], "caution": "Some of these results are doubtful; see the notes after them.", "substrate": {"formula": "SrNb2O6", "space_group": "P2_1/c", "lattice_lengths_A": [7.688, 5.586, 11.003], "face": "(101)", "cells_in_the_ending": 1, "outer_planes_before_relaxing": "O, O₂ at 0.6 Å, Nb₂O₂ at 1.0 Å, SrO at 1.5 Å (the cut goes through a plane of O₂, and leaves it partly filled, with O)", "on_the_relaxed_bare_face": "each element's outermost atom lies at a depth of 0.0 Å for O, 1.4 Å for Sr and 1.5 Å for Nb", "hse06_gap_eV": 4.51, "r2scan_rvv10_gap_without_spin_orbit_coupling_eV": 3.51, "spin_orbit_coupling_included": true, "bare_ionisation_energy_eV": 8.46, "bare_electron_affinity_eV": 3.95}, "film": {"formula": "PdSi", "space_group": "Pnma", "lattice_lengths_A": [5.599, 3.411, 6.148], "face": "(011)", "cells_in_the_ending": 1, "outer_planes_before_relaxing": "Si₂, Pd₂ at 0.8 Å, Pd₂ at 1.1 Å, Si₂ at 1.9 Å", "on_the_relaxed_bare_face": "each element's outermost atom lies at a depth of 0.0 Å for Si and 0.9 Å for Pd", "note": "The lattice lengths are the unstrained crystal's, and the bare levels the strained film's.", "bare_work_function_eV": 4.9}, "fit": "2 cells of PdSi(011) on 1 of SrNb₂O₆(101), with [100] along [010], in 75.2 Å² and 172 atoms; the film is strained by −0.2% and −4.3% in the plane and +2.3% along its normal", "values": {"electron_barrier_eV": 0.24, "hole_barrier_eV": 4.27, "work_of_separation_J_per_m2": 1.47, "shortest_distance_across_A": 1.65, "interface_dipole_eV": 0.71}, "standard_errors": {"electron_barrier_eV": 0.2, "hole_barrier_eV": 0.2, "interface_dipole_eV": 0.2}, "definitions": {"electron_barrier_eV": "The substrate's conduction edge less the Fermi level.", "hole_barrier_eV": "The Fermi level less the substrate's valence edge.", "work_of_separation_J_per_m2": "The energy to part the interface into two relaxed slabs, with the film still strained.", "shortest_distance_across_A": "The shortest distance between an atom of the substrate and one of the film.", "interface_dipole_eV": "How far joining raises the film's levels against the substrate's, from where a common vacuum level puts them.", "standard_errors": "Rough allowances for tied endings, a field in a slab, charge in r²SCAN's bands or a semimetal's gap on the k-mesh. They aren't statistical, and leave out the method's own error."}, "search": ["the learned potential PET-MAD, with D3's dispersion, relaxed 32 placings, and has a work of separation of 1.51 J/m² for this one", "SrNb₂O₆ ends, before relaxing and in one cell of its face, in O, O₂ at 0.6 Å, Nb₂O₂ at 1.0 Å, SrO at 1.5 Å (the cut goes through a plane of O₂, and leaves it partly filled, with O)", "PdSi ends, before relaxing and in one cell of its face, in Si₂, Pd₂ at 0.8 Å, Pd₂ at 1.1 Å, Si₂ at 1.9 Å"], "other_endings": [], "bonding": "shortest distance across 1.65 Å (Si–O, the film's atom first); contacts within 1.17 times their covalent radii and 0.7 Å of both atoms' shortest: Si–O 4.0 per nm² at 1.65–1.67 Å, Pd–Nb 2.7 per nm² at 3.00–3.12 Å, Si–Nb 1.3 per nm² at 3.09 Å, Pd–Sr 2.7 per nm² at 3.58–3.83 Å", "structure": {"cell_A": [[5.586, 0.0, 0.0], [0.0, 13.462, 0.0], [0.0, 0.0, 44.8]], "symbols": "O O O O Nb O Nb Sr O O Sr Nb O Nb O O O O O O O O Nb O Nb Sr O O Sr Nb O Nb O O O O O O O O Nb O Nb Sr O O Sr Nb O Nb O O O O O O O O Nb O Nb Sr O O Sr Nb O Nb O O O O O O O O Nb O Nb Sr O O Sr Nb O Nb O O O O O O O O Nb O Nb Sr O O Sr Nb O Nb O O O O Si Si Pd Pd Pd Pd Si Si Si Si Pd Pd Pd Pd Si Si Si Si Pd Pd Pd Pd Si Si Si Si Pd Pd Pd Pd Si Si Si Si Pd Pd Pd Pd Si Si Si Si Pd Pd Pd Pd Si Si Si Si Pd Pd Pd Pd Si Si Si Si Pd Pd Pd Pd Si Si", "substrate_atoms": 108, "positions_from_the_learned_potential_A": [[3.03, 0.46, 6.92], [4.66, 6.92, 7.35], [0.66, 4.1, 7.77], [3.69, 10.93, 7.86], [2.61, 1.32, 8.36], [1.75, 8.81, 7.96], [0.17, 7.81, 8.43], [2.81, 5.28, 8.35], [3.66, 2.92, 8.42], [0.7, 1.45, 8.61], [5.27, 12.52, 8.86], [2.9, 9.95, 9.09], [4.67, 8.91, 9.43], [5.56, 3.25, 9.16], [0.96, 6.52, 9.49], [3.14, 0.13, 9.68], [1.52, 11.08, 9.79], [4.48, 4.79, 10.1], [1.3, 3.92, 10.36], [3.95, 11.17, 10.59], [2.47, 8.63, 10.88], [4.81, 2.1, 10.98], [0.23, 5.6, 11.27], [0.78, 13.23, 11.2], [2.58, 12.29, 11.3], [0.18, 9.73, 11.63], [4.84, 7.16, 11.72], [2.07, 6.02, 11.91], [3.04, 3.6, 12.08], [5.39, 0.97, 12.31], [3.58, 13.45, 12.4], [2.94, 7.65, 12.38], [2.0, 11.12, 12.64], [5.4, 4.56, 12.75], [1.23, 2.04, 13.01], [4.02, 9.25, 13.33], [1.57, 8.47, 13.44], [4.36, 2.21, 13.76], [0.18, 13.16, 14.02], [3.59, 6.59, 14.13], [2.64, 10.11, 14.36], [2.01, 4.27, 14.39], [0.19, 3.32, 14.43], [2.6, 0.67, 14.71], [3.55, 11.69, 14.89], [0.76, 10.55, 15.02], [5.39, 8.1, 15.2], [2.99, 5.45, 15.48], [4.8, 4.5, 15.52], [5.43, 12.12, 15.55], [0.8, 2.18, 15.78], [2.98, 9.07, 15.89], [1.57, 6.56, 16.15], [4.36, 0.3, 16.47], [1.22, 12.99, 16.58], [4.02, 6.73, 16.9], [2.61, 4.22, 17.16], [4.79, 11.11, 17.27], [0.15, 1.17, 17.51], [0.78, 8.79, 17.53], [2.6, 7.84, 17.57], [0.2, 5.19, 17.86], [4.83, 2.74, 18.03], [2.04, 1.6, 18.16], [2.99, 12.62, 18.34], [5.39, 9.97, 18.63], [3.58, 9.02, 18.66], [2.95, 3.18, 18.69], [2.0, 6.7, 18.92], [5.4, 0.13, 19.03], [1.23, 11.08, 19.29], [4.02, 4.82, 19.62], [1.57, 4.04, 19.72], [4.36, 11.25, 20.04], [0.18, 8.75, 20.39], [3.59, 2.13, 20.41], [2.64, 5.66, 20.63], [2.03, 13.26, 20.7], [0.18, 12.4, 20.62], [2.57, 9.66, 20.95], [3.54, 7.27, 21.22], [0.72, 6.11, 21.35], [5.37, 3.63, 21.41], [3.01, 1.02, 21.77], [4.83, 0.07, 21.8], [5.38, 7.65, 21.84], [0.8, 11.22, 22.09], [2.97, 4.63, 22.12], [1.56, 2.11, 22.41], [4.28, 9.38, 22.8], [1.14, 8.58, 22.98], [4.02, 2.29, 23.17], [2.68, 13.28, 23.52], [4.71, 6.77, 23.7], [0.11, 10.26, 23.62], [0.68, 4.27, 23.73], [2.56, 3.34, 23.87], [0.22, 0.84, 24.09], [4.8, 11.85, 24.3], [2.07, 10.55, 24.55], [2.91, 8.15, 24.79], [5.25, 5.35, 24.79], [3.45, 4.72, 24.87], [2.95, 12.11, 24.93], [1.98, 2.29, 25.18], [5.22, 9.43, 25.39], [1.1, 6.49, 25.58], [1.43, 13.02, 25.77], [3.48, 1.0, 37.88], [2.52, 11.1, 37.87], [4.39, 12.42, 37.06], [1.6, 9.05, 37.07], [4.31, 9.7, 36.75], [1.67, 13.07, 36.75], [5.38, 0.96, 36.07], [0.61, 11.05, 36.07], [3.4, 12.96, 34.97], [2.58, 9.6, 34.97], [4.42, 10.94, 34.15], [1.57, 0.84, 34.15], [4.38, 8.18, 33.79], [1.61, 11.54, 33.79], [5.36, 12.89, 32.96], [0.62, 9.52, 32.96], [3.41, 11.41, 31.96], [2.57, 1.29, 31.96], [4.41, 9.37, 31.16], [1.57, 12.74, 31.09], [4.36, 13.36, 30.75], [1.63, 9.98, 30.82], [5.33, 11.32, 29.95], [0.59, 1.26, 29.96], [3.47, 9.93, 28.88], [2.64, 13.26, 28.86], [4.49, 1.14, 28.01], [1.52, 11.23, 28.28], [4.31, 11.86, 27.67], [1.64, 8.56, 28.06], [5.41, 9.79, 27.0], [0.67, 13.15, 27.21], [3.48, 7.73, 37.88], [2.52, 4.37, 37.87], [4.39, 5.68, 37.06], [1.6, 2.32, 37.07], [4.31, 2.97, 36.75], [1.67, 6.34, 36.75], [5.38, 7.69, 36.07], [0.61, 4.32, 36.07], [3.4, 6.23, 34.97], [2.58, 2.87, 34.97], [4.42, 4.21, 34.15], [1.57, 7.57, 34.15], [4.38, 1.45, 33.79], [1.61, 4.81, 33.79], [5.36, 6.16, 32.96], [0.62, 2.79, 32.96], [3.41, 4.66, 31.98], [2.57, 8.02, 31.98], [4.41, 2.64, 31.14], [1.58, 5.99, 31.15], [4.35, 6.6, 30.81], [1.64, 3.25, 30.82], [5.37, 4.57, 29.97], [0.6, 7.95, 30.09], [3.46, 3.16, 28.84], [2.64, 6.51, 28.92], [4.47, 7.89, 28.21], [1.55, 4.52, 28.27], [4.42, 5.19, 27.83], [1.61, 1.83, 27.92], [5.37, 3.17, 26.92], [0.71, 6.54, 27.2]], "relaxed_positions_A": [[3.03, 0.46, 6.92], [4.66, 6.92, 7.35], [0.66, 4.1, 7.77], [3.69, 10.93, 7.86], [2.61, 1.32, 8.36], [1.75, 8.81, 7.96], [0.17, 7.81, 8.43], [2.81, 5.28, 8.35], [3.66, 2.92, 8.42], [0.7, 1.45, 8.61], [5.27, 12.52, 8.86], [2.9, 9.95, 9.09], [4.67, 8.91, 9.43], [5.56, 3.25, 9.16], [0.96, 6.52, 9.49], [3.14, 0.13, 9.68], [1.52, 11.08, 9.79], [4.48, 4.79, 10.1], [1.3, 3.92, 10.36], [3.95, 11.17, 10.59], [2.47, 8.63, 10.88], [4.81, 2.1, 10.98], [0.23, 5.6, 11.27], [0.78, 13.23, 11.2], [2.58, 12.29, 11.3], [0.18, 9.73, 11.63], [4.84, 7.16, 11.72], [2.07, 6.02, 11.91], [3.04, 3.6, 12.08], [5.39, 0.97, 12.31], [3.58, 13.45, 12.4], [2.94, 7.65, 12.38], [2.0, 11.12, 12.64], [5.4, 4.56, 12.75], [1.23, 2.04, 13.01], [4.02, 9.25, 13.33], [1.57, 8.47, 13.44], [4.36, 2.21, 13.76], [0.18, 13.16, 14.02], [3.59, 6.59, 14.13], [2.64, 10.11, 14.36], [2.01, 4.27, 14.39], [0.19, 3.32, 14.43], [2.6, 0.67, 14.71], [3.55, 11.69, 14.89], [0.76, 10.55, 15.02], [5.39, 8.1, 15.2], [2.99, 5.45, 15.48], [4.8, 4.5, 15.52], [5.43, 12.12, 15.55], [0.8, 2.18, 15.78], [2.98, 9.07, 15.89], [1.57, 6.56, 16.15], [4.36, 0.3, 16.47], [1.22, 12.99, 16.58], [4.02, 6.73, 16.9], [2.61, 4.22, 17.16], [4.79, 11.11, 17.27], [0.15, 1.17, 17.51], [0.78, 8.79, 17.53], [2.6, 7.84, 17.57], [0.2, 5.19, 17.86], [4.83, 2.74, 18.03], [2.04, 1.6, 18.16], [2.99, 12.62, 18.34], [5.39, 9.97, 18.63], [3.58, 9.02, 18.66], [2.95, 3.18, 18.69], [2.0, 6.7, 18.92], [5.4, 0.13, 19.03], [1.23, 11.08, 19.29], [4.02, 4.82, 19.62], [1.57, 4.04, 19.72], [4.36, 11.25, 20.04], [0.18, 8.74, 20.36], [3.58, 2.14, 20.39], [2.63, 5.66, 20.65], [2.03, 13.26, 20.7], [0.2, 12.39, 20.66], [2.58, 9.68, 20.99], [3.54, 7.26, 21.21], [0.72, 6.11, 21.34], [5.36, 3.63, 21.43], [3.01, 1.03, 21.78], [4.83, 0.08, 21.79], [5.39, 7.66, 21.85], [0.79, 11.24, 22.1], [2.97, 4.64, 22.13], [1.54, 2.09, 22.4], [4.3, 9.34, 22.8], [1.17, 8.56, 22.92], [4.0, 2.29, 23.15], [2.72, 13.29, 23.52], [4.74, 6.75, 23.69], [0.12, 10.24, 23.66], [0.68, 4.25, 23.75], [2.53, 3.34, 23.89], [0.18, 0.84, 24.1], [4.79, 11.8, 24.31], [2.07, 10.54, 24.52], [2.88, 8.13, 24.75], [5.24, 5.36, 24.83], [3.45, 4.69, 24.87], [2.94, 12.11, 24.94], [1.99, 2.24, 25.17], [5.25, 9.38, 25.39], [1.15, 6.45, 25.6], [1.43, 13.03, 25.78], [3.48, 1.07, 37.97], [2.52, 11.17, 37.97], [4.4, 12.48, 37.16], [1.6, 9.11, 37.17], [4.32, 9.77, 36.84], [1.68, 13.13, 36.84], [5.39, 1.03, 36.16], [0.61, 11.12, 36.16], [3.41, 13.03, 35.06], [2.59, 9.67, 35.07], [4.43, 11.01, 34.24], [1.57, 0.91, 34.24], [4.38, 8.24, 33.88], [1.61, 11.61, 33.88], [5.37, 12.96, 33.06], [0.63, 9.59, 33.06], [3.39, 11.43, 32.04], [2.61, 1.3, 32.04], [4.41, 9.42, 31.19], [1.57, 12.79, 31.16], [4.36, 13.37, 30.82], [1.63, 10.0, 30.87], [5.36, 11.35, 29.96], [0.57, 1.29, 30.03], [3.47, 9.93, 28.88], [2.67, 13.21, 28.89], [4.49, 1.12, 28.03], [1.51, 11.19, 28.24], [4.31, 11.84, 27.59], [1.64, 8.54, 28.09], [5.41, 9.76, 27.0], [0.69, 13.15, 27.24], [3.48, 7.8, 37.97], [2.52, 4.44, 37.97], [4.4, 5.75, 37.16], [1.6, 2.38, 37.17], [4.32, 3.04, 36.84], [1.68, 6.4, 36.84], [5.39, 7.76, 36.16], [0.61, 4.39, 36.16], [3.41, 6.3, 35.06], [2.59, 2.94, 35.07], [4.43, 4.27, 34.24], [1.57, 7.64, 34.24], [4.38, 1.51, 33.88], [1.61, 4.88, 33.88], [5.37, 6.22, 33.06], [0.63, 2.86, 33.06], [3.4, 4.68, 32.06], [2.6, 8.04, 32.04], [4.43, 2.68, 31.2], [1.57, 6.02, 31.19], [4.35, 6.61, 30.86], [1.66, 3.25, 30.9], [5.41, 4.59, 30.0], [0.59, 7.98, 30.15], [3.5, 3.15, 28.86], [2.66, 6.5, 28.94], [4.49, 7.89, 28.22], [1.58, 4.5, 28.28], [4.45, 5.2, 27.84], [1.63, 1.79, 27.99], [5.4, 3.16, 26.98], [0.74, 6.52, 27.21]], "largest_force_eV_per_A": 0.078}, "notes_on_the_results": {"warnings": ["SrNb₂O₆'s bare levels, and so the dipole, are those of its partly filled plane, and may be far from a real surface's. So may the line-up, where the crystals hardly bond.", "The Fermi level has reached r²SCAN's own conduction band, whose carriers hold it back, so the barriers are less sure. The edges are read just behind the relaxed atoms."]}, "run_times": ["structure search with the learned potential PET-MAD and D3 (172 atoms): 425 s on 16 vCPUs (AMD EPYC).", "r²SCAN+rVV10 potentials and edges of a bulk crystal in our DFT code (36 atoms): 17 s on 16 vCPUs (AMD EPYC).", "HSE06 band edges of a bulk crystal in our DFT code (36 atoms): 12 s on 60 vCPUs (AMD EPYC).", "r²SCAN+rVV10 relaxation of a slab in our DFT code, 3 runs (64 to 172 atoms): 165 to 1,089 s each on 16 vCPUs (Intel Xeon).", "r²SCAN+rVV10 single point of a slab in our DFT code (172 atoms): 521 s on 60 vCPUs (Intel Xeon).", "r²SCAN+rVV10 single point of a slab in our DFT code, 2 runs (64 to 108 atoms): 93 to 377 s each on 16 vCPUs (Intel Xeon)."]}